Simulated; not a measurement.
{"film": "amorphous In–Ga–Zn oxide (In:Ga:Zn = 2:1:1)", "defect": "an oxygen vacancy", "series": "Oxygen vacancies in amorphous In–Ga–Zn oxide (In:Ga:Zn = 2:1:1), from site to site", "method": "Plane-wave PAW DFT in our DFT code, at the one k-point (¼, ¼, ¼) and at the film's own fixed lattice. r²SCAN found the structures, with the middle of a smooth cutoff at 330 eV in the searches and then at 540 eV. HSE06, DD-PBE0 and HISS are single points at those structures, at 510 eV. DD-PBE0 has 1/ε∞ = 0.267 of exact exchange, by the film's calculated ε∞, and HISS is a double range-separated hybrid. An even number of electrons was relaxed without spin, and then tested for a lower magnetic state in r²SCAN, but in the hybrids only at saddles with a narrow gap. \"HSE06, relaxed\" is no single point, but has each structure converged again in HSE06. At each charge DFT relaxed starting structures about the site, and for a full shell that stayed there a learned potential proposed more. The lowest form at the site was taken, which needn't be the lowest in the cell. Where hops were searched, it then settled, step by step, into any lower minimum that it reaches with its electrons kept, either over less than 0.2 eV or, if that minimum is no hop away, by a way no higher than its lowest hop. Values are for the settled form unless they say otherwise. A vacancy lies at that O site of the perfect film which is left over when all O are matched to those by the least movement, so it can move while trapped electrons stay on some of the same metals. An ionised one often settles at another site, and its main level then includes that move. Annealing, which wasn't done, would let an ionised one find lower sites and the glass close up further about it, and so raise its levels. A hop moves an O or H by over 1.5 Å to another site, or changes what an H is bonded to. It keeps any trapped electrons at every minimum and saddle on its way, and in r²SCAN has a barrier back of at least 0.15 eV. Its barrier is r²SCAN's highest saddle over the start, with no zero-point energy or correction for images. Where it has several, those within 0.1 eV of that one were tested too, and some lower ones, as where its prefactor is large. Its rate adds the waiting time over any of them that lengthens the wait by a quarter or more in some method. An untested one may still be the slowest. A rate is along that one way, and counts no time in any minimum but the start. A hop's end may fall further. A single hop may be undone, so these aren't the activation energies of diffusion. Climbing-image nudged elastic bands (NEBs) ran towards the likeliest neighbouring minima. A saddle was sought at each hump, and any that converged was relaxed down both sides, until saddles, or NEBs with no hump, joined the two ends, or a few rounds had run. The lowest hops found are given, with each sort of end in turn. Rates are from harmonic transition-state theory with quantum modes and no thermal expansion, times Skodje and Truhlar's tunnelling factor for a parabolic barrier. A prefactor is one saddle's rate divided by exp(−barrier/kT), so it includes the zero-point energy, which the barrier leaves out. Every method's rate has r²SCAN's prefactor, in which any other mode within 15 cm⁻¹ of zero counts as 15. The modes are the whole cell's, at the lower cutoff. Structures and charges are r²SCAN's. In, Ga and Zn count as bonded to O within 2.65, 2.35 and 2.5 Å, and to H within 2.45, 2.2 and 2.25. A bond to O is broken or made if it passes that by 0.15 Å on both sides. Coordinates are in Å from the O, the vacant site, the H or the middle of two H.", "film's_making": "The film is modelled by 8 cubic, periodic and stoichiometric cells of 171 atoms, with no surface and no hydrogen of their own. A learned potential cooled each from a melt, at 10 K/ps from 1,900 to 700 K, at no pressure. r²SCAN relaxed the cells to zero pressure, though a cube keeps a shear stress of about 1 GPa, and aged them: it put a vacancy (neutral, and +2) or a proton at each O, or a hydride beside each metal atom, relaxed, undid that and relaxed again, and kept any form that was over 0.04 eV lower with no O–O or metal–metal bond. A wider search can still find lower ones. A sputtered or ALD film isn't made so, and its structure may differ.", "known_errors": "At 34 sites r²SCAN's search was repeated with twice the effort and another seed. Of their 50 lowest barriers, 37 stayed within 0.05 eV. The rest moved by a median of 24%, and three several-fold, mostly as the defect began in another form. At the full cutoff and with opposite finite differences, 12 hops' r²SCAN prefactors moved by 0.08 of a decade (root mean square; 20%), but the harmonic approximation itself wasn't tested. Converged again in cells eight times as large, in r²SCAN at the lower cutoff, 61 barriers moved by 0.10 eV (root mean square; 12% of their mean), and most where the defect rearranges the film widely. Nine more had saddles whose filled level lay over r²SCAN's conduction edge or within 0.3 eV of it, and at least four of those ionised. Even with their electrons kept at the defect, the nine fell by 25% on average (17% in HSE06 at those structures), and two by over 75%. At the same structures, 31 r²SCAN barriers differed in VASP by 0.05 eV (root mean square; 6%). Against the RPA at the same structures, 36 barriers of defects with H were on average 12% lower in r²SCAN, and 7 to 8% in HSE06 and DD-PBE0, while HISS's scattered by 12%. For 24 of bare vacancies, the root mean square difference was 5% in HSE06 and DD-PBE0, 10% in r²SCAN and 14% in HISS. ", "lab_check": "We found no measured barrier or rate that is known to be this defect's, so these values are unchecked. Models of films' anneals and transistors' drift that were built on like calculations have missed their tests against measurements.", "cell": {"atoms": "In36 Ga18 Zn18 O99", "side_Å": 13.19, "film's_density_g/cm³": 6.1}, "site": "cell 5, site 92 (In3Ga), an O that was chosen at random, apart from its cell's others", "charges": [{"charge": "+2", "start": {"vacant_O_site_in_the_perfect_film,_which_isn't_the_chosen_one": {"its_metals_(and_how_many_O_each_has)": "Ga at 1.84 Å (4 O), Ga at 1.87 Å (4 O), In at 2.31 Å (5 O)", "Bader_charge_e": -1.35, "electron's_potential_energy_over_the_mean_at_O_eV": -0.19}}, "search": "17 relaxations at neighbouring places, 37 NEBs and 38 saddles", "hops": [{"hop": "the vacancy moves", "saddles_on_the_way": 1, "film's_change": {"furthest_move": "O by 1.77 Å", "move_over_0.5_Å": "4 O, 1 In and 1 Ga", "bonds_broken": "2 In–O", "bonds_made": "3 In–O"}, "saddle": {"its_unstable_mode_moves_most": "O", "moving_O's_metals": "Ga at 1.77 Å (4 O), In at 2.03 Å (6 O)", "atoms_within_3.5_Å_of_the_moving_O_xyz": "O 0.00 0.00 0.00; Ga 1.57 0.72 0.38; In -0.27 -2.01 0.14; O 2.09 -0.21 2.02; O -2.32 -1.70 0.69; O 1.60 2.48 0.71; O -1.12 -1.88 -2.10; O 1.94 -2.40 -0.27; O 3.12 0.20 -0.51; In 0.38 -0.61 3.16; O 0.11 -2.51 2.32; Ga -2.75 -0.49 1.97", "imaginary_wavenumber_cm⁻¹": 89}, "end": {"metals_about_the_emptied_site": "In2Ga"}, "end_over_the_start_eV": {"r²SCAN": 0.18, "HSE06": 0.11, "DD-PBE0": 0.11, "HISS": 0.06, "HSE06, relaxed": 0.12}, "barrier_eV": {"r²SCAN": 0.38, "HSE06": 0.32, "DD-PBE0": 0.32, "HISS": 0.31, "HSE06, relaxed": 0.33}, "barrier's_range_across_methods": {"eV": 0.07, "percent_of_their_mean": 22}, "zero-point_change_eV": -0.01, "rates": {"100 °C": {"prefactor_THz": 11.0, "log10_of_the_rate_per_second": {"r²SCAN": 7.9, "HSE06": 8.7, "DD-PBE0": 8.7, "HISS": 8.9, "HSE06, relaxed": 8.6}, "range_in_decades": 1.0}, "250 °C": {"prefactor_THz": 12.0, "log10_of_the_rate_per_second": {"r²SCAN": 9.4, "HSE06": 10.0, "DD-PBE0": 10.0, "HISS": 10.1, "HSE06, relaxed": 9.9}, "range_in_decades": 0.7}, "400 °C": {"prefactor_THz": 12.0, "log10_of_the_rate_per_second": {"r²SCAN": 10.2, "HSE06": 10.7, "DD-PBE0": 10.7, "HISS": 10.8, "HSE06, relaxed": 10.6}, "range_in_decades": 0.5}}}, {"hop": "the vacancy moves", "saddles_on_the_way": 1, "film's_change": {"furthest_move": "O by 1.91 Å", "move_over_0.5_Å": "7 O, 1 In and 1 Ga", "bonds_broken": "2 In–O, 2 Ga–O and 2 Zn–O", "bonds_made": "3 In–O, 2 Ga–O and 1 Zn–O"}, "saddle": {"its_unstable_mode_moves_most": "O", "moving_O's_metals": "Zn at 1.94 Å (5 O), In at 2.01 Å (5 O), In at 2.05 Å (6 O)", "atoms_within_3.5_Å_of_the_moving_O_xyz": "O 0.00 0.00 0.00; Zn -1.43 0.63 1.16; In 0.75 0.90 -1.63; In 0.88 -1.74 0.63; O -1.41 -1.57 1.53; O 2.35 -0.52 1.70; O -0.90 0.04 -2.82; O 2.56 1.58 -0.73; O -1.78 2.64 0.60; Ga -1.01 -1.68 -2.63; O -0.76 0.85 3.13; Ga 3.11 1.02 0.88; O 2.18 -2.49 -0.85; O -0.22 2.63 -2.19; O -0.23 -3.48 -0.06; O -3.35 0.49 0.86", "imaginary_wavenumber_cm⁻¹": 45}, "end": {"metals_about_the_emptied_site": "In2Zn"}, "end_over_the_start_eV": {"r²SCAN": -0.5, "HSE06": -0.53, "DD-PBE0": -0.53, "HISS": -0.57, "HSE06, relaxed": -0.51}, "barrier_eV": {"r²SCAN": 0.68, "HSE06": 0.66, "DD-PBE0": 0.65, "HISS": 0.61}, "barrier's_range_across_methods": {"eV": 0.07, "percent_of_their_mean": 11}, "zero-point_change_eV": 0.0, "rates": {"100 °C": {"prefactor_THz": 8.2, "log10_of_the_rate_per_second": {"r²SCAN": 3.7, "HSE06": 4.1, "DD-PBE0": 4.2, "HISS": 4.7}, "range_in_decades": 1.0}, "250 °C": {"prefactor_THz": 9.1, "log10_of_the_rate_per_second": {"r²SCAN": 6.4, "HSE06": 6.6, "DD-PBE0": 6.7, "HISS": 7.1}, "range_in_decades": 0.7}, "400 °C": {"prefactor_THz": 9.5, "log10_of_the_rate_per_second": {"r²SCAN": 7.9, "HSE06": 8.1, "DD-PBE0": 8.1, "HISS": 8.4}, "range_in_decades": 0.5}}, "notes": ["At the saddle, relaxing in HSE06 led to another structure, with a move of 0.6 Å, so that has no value."]}, {"hop": "the vacancy moves", "saddles_on_the_way": 1, "film's_change": {"furthest_move": "O by 1.66 Å", "move_over_0.5_Å": "4 O, 1 Ga and 2 In", "bonds_broken": "2 In–O and 1 Ga–O", "bonds_made": "2 In–O and 1 Ga–O"}, "saddle": {"its_unstable_mode_moves_most": "Ga", "moving_O's_metals": "Ga at 1.84 Å (4 O), In at 2.05 Å (4 O)", "atoms_within_3.5_Å_of_the_moving_O_xyz": "O 0.00 0.00 0.00; Ga 0.63 1.58 -0.70; In -0.59 -1.67 -1.02; Ga 0.99 -0.29 2.36; O 2.43 1.22 -1.00; O 0.01 2.91 0.40; O 1.42 -2.34 -1.27; O -0.49 -1.13 2.98; O 2.62 -0.83 1.71; O -1.51 -2.95 0.36; O 1.10 1.40 2.91; O 0.16 2.44 -2.38", "imaginary_wavenumber_cm⁻¹": 121}, "end": {"metals_about_the_emptied_site": "In2Ga"}, "end_over_the_start_eV": {"r²SCAN": -0.16, "HSE06": -0.13, "DD-PBE0": -0.11, "HISS": -0.02, "HSE06, relaxed": -0.13}, "barrier_eV": {"r²SCAN": 0.73, "HSE06": 0.71, "DD-PBE0": 0.73, "HISS": 0.84, "HSE06, relaxed": 0.72}, "barrier's_range_across_methods": {"eV": 0.13, "percent_of_their_mean": 18}, "zero-point_change_eV": -0.05, "rates": {"100 °C": {"prefactor_THz": 150.0, "log10_of_the_rate_per_second": {"r²SCAN": 4.4, "HSE06": 4.6, "DD-PBE0": 4.3, "HISS": 2.8, "HSE06, relaxed": 4.5}, "range_in_decades": 1.8}, "250 °C": {"prefactor_THz": 140.0, "log10_of_the_rate_per_second": {"r²SCAN": 7.1, "HSE06": 7.3, "DD-PBE0": 7.1, "HISS": 6.0, "HSE06, relaxed": 7.2}, "range_in_decades": 1.3}, "400 °C": {"prefactor_THz": 130.0, "log10_of_the_rate_per_second": {"r²SCAN": 8.7, "HSE06": 8.8, "DD-PBE0": 8.6, "HISS": 7.8, "HSE06, relaxed": 8.7}, "range_in_decades": 1.0}}}]}, {"charge": "0", "start": {"vacant_O_site_in_the_perfect_film": {"its_metals_(and_how_many_O_each_has)": "Ga at 1.90 Å (4 O), In at 2.12 Å (5 O), In at 2.29 Å (6 O), In at 2.32 Å (5 O)", "Bader_charge_e": -1.3, "electron's_potential_energy_over_the_mean_at_O_eV": -0.42}, "trapped_electrons": {"of_the_highest_filled_level": "In with 4 O has 19% (and gains 0.56 e), Ga with 3 O has 18% (and gains 0.55 e)", "closest_of_those_metals": "In–Ga at 2.67 Å, against 3.11 in the perfect film"}}, "search": "13 relaxations at neighbouring places, 21 NEBs and 21 saddles", "ionising": "It can give electrons to the conduction band. In r²SCAN the lowest such way found has its top 0.67 eV over the start. That is only an upper bound, and has no rate, since the band lies well over its true edge at this k-point. That way is lower than any hop that was found at this charge, so in r²SCAN it would probably ionise first.", "hops": [{"hop": "the vacancy moves", "saddles_on_the_way": 2, "film's_change": {"furthest_move": "O by 2.98 Å", "move_over_0.5_Å": "5 O and 1 In", "bonds_broken": "3 In–O, 1 Ga–O and 1 Zn–O", "bonds_made": "3 In–O, 1 Ga–O and 1 Zn–O"}, "saddle": {"its_unstable_mode_moves_most": "O", "moving_O's_metals": "In at 2.09 Å (6 O), In at 2.10 Å (5 O), In at 2.26 Å (5 O), Ga at 2.28 Å (4 O)", "atoms_within_3.5_Å_of_the_moving_O_xyz": "O 0.00 0.00 0.00; In -1.31 -0.68 -1.49; In -0.33 -1.28 1.64; In 0.73 1.83 -1.10; Ga 2.09 -0.91 -0.14; O 0.16 0.54 -2.66; O 2.49 0.75 -0.86; O 0.80 0.33 2.64; O -2.21 -1.90 0.03; O -2.50 1.36 -1.26; O 0.02 -2.22 -2.29; O 0.40 3.22 0.33; Ga -2.91 1.51 0.47", "imaginary_wavenumber_cm⁻¹": 166}, "end": {"trapped_electrons": {"of_the_highest_filled_level": "Ga with 3 O has 21% (and gains 0.77 e), In with 5 O has 12% (and gains 0.39 e)", "closest_of_those_metals": "Ga–In at 2.82 Å, against 3.48 in the perfect film"}, "metals_about_the_emptied_site": "In2Ga"}, "end_over_the_start_eV": {"r²SCAN": 0.11, "HSE06": 0.14, "DD-PBE0": 0.15, "HISS": 0.27, "HSE06, relaxed": 0.15}, "barrier_eV": {"r²SCAN": 1.64, "HSE06": 1.82, "DD-PBE0": 1.88, "HISS": 2.2, "HSE06, relaxed": 1.83}, "barrier's_range_across_methods": {"eV": 0.56, "percent_of_their_mean": 30}, "zero-point_change_eV": -0.06, "rates": {"100 °C": {"prefactor_THz": 35.0, "log10_of_the_rate_per_second": {"HSE06": -11.0, "DD-PBE0": -11.8, "HISS": -16.2, "HSE06, relaxed": -11.2}, "range_in_decades": 5.3}, "250 °C": {"prefactor_THz": 28.0, "log10_of_the_rate_per_second": {"HSE06": -4.0, "DD-PBE0": -4.6, "HISS": -7.8, "HSE06, relaxed": -4.2}, "range_in_decades": 3.7}, "400 °C": {"prefactor_THz": 25.0, "log10_of_the_rate_per_second": {"HSE06": -0.2, "DD-PBE0": -0.6, "HISS": -3.1, "HSE06, relaxed": -0.3}, "range_in_decades": 2.9}}, "notes": ["At the saddle, in r²SCAN, the highest filled level lies over the conduction edge or within 0.3 eV of it, so in a larger cell the band may take its electrons."]}]}], "note_on_the_runs": "A run of rough relaxations has up to four, with the time of all and the steps of the longest.", "run_times": ["rough r²SCAN relaxations of a search, in our DFT code, 10 runs (170 atoms): 66 to 664 s each on 8 vCPUs (AMD EPYC).", "rough r²SCAN bands, with their saddles and descents, in our DFT code, 58 runs (170 atoms): 118 to 1,996 s each on 8 vCPUs (AMD EPYC, Intel Xeon).", "r²SCAN saddle search and single point, in our DFT code, 5 runs (170 atoms): 263 to 353 s each on 8 vCPUs (AMD EPYC).", "single points in HSE06, DD-PBE0, HISS, with the search for lower states, in our DFT code, 8 runs (170 atoms): 38 to 107 s each on one H200.", "HSE06 saddle search and single point, in our DFT code, 4 runs (170 atoms): 31 to 59 s each on one H200.", "r²SCAN relaxation and single point, in our DFT code, 4 runs (170 atoms): 222 to 344 s each on 8 vCPUs (AMD EPYC, Intel Xeon).", "HSE06 relaxation and single point, in our DFT code, 4 runs (170 atoms): 23 to 29 s each on one H200.", "the whole cell's rough r²SCAN force constants, by finite differences, in our DFT code, 5 runs (170 atoms): 163 to 189 s each on one H200.", "the whole cell's rough r²SCAN force constants, by finite differences, in our DFT code (170 atoms): 199 s on one H100."]}